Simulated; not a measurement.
{"series": "Local modes of La_Zr–N_O(0) across hosts", "what_changes": "the host", "about": "These values are gathered from the members' own records, and the series may have further members that aren't given here. A pair of members is compared in the methods that have both. The methods disagree on it if two put it in opposite orders, each by more than any stated margin, and it's otherwise too close to tell if one is within that margin. Signs are counted likewise. A percentage is null where the mean size is within the margin. Agreement between methods doesn't show that they're right.", "quantities": [{"quantity": "the harmonic wavenumber of the highest local vibrational mode of the defect's light atoms and their neighbours, in cm⁻¹", "methods_and_checks": ["Plane-wave PAW DFT in VASP, by finite displacements, in cells of 64 to 224 sites. Each method relaxes the defect itself, on one fixed lattice. A mode counts as local only outside the host's phonon bands, so a defect with none may still vibrate faster than one whose mode lies in a gap between them. Another method's value is for the mode that is highest in r²SCAN, though it may not be that method's own highest. It's r²SCAN's value times their ratio, which may be from a smaller cell or fewer k-points. A small v is a vacancy. For modes of heavier atoms, r²SCAN passed a check against 45 measured lines in semiconductors, with none in an oxide. It found no mode for one. Its harmonic values of the rest were 2.0% off on average and 9% at worst, and its changes between defects in one host were 8% off, with the right sign in 269 of the 270 that were over 3%. HSE06 was about 2% off, and PBEsol and RPBE 3 to 4% too low."], "members": [{"member": "Hf₀.₅Zr₀.₅O₂ in hafnia's polar orthorhombic form, with Hf and Zr in alternate (001) planes", "note": "In r²SCAN it lies 2% above the host's phonon bands, but so near them that the longest longitudinal optical waves, which the cell lacks, may reach it. The light atom with the largest share is N (53%), which is nearest to O at 1.53 Å and Zr at 2.12 Å.", "r²SCAN": 799.0, "HSE06": 858.0, "PBEsol": 805.0, "RPBE": 772.0}, {"member": "monoclinic ZrO₂", "note": "In r²SCAN it lies 3% above the host's phonon bands, but so near them that the longest longitudinal optical waves, which the cell lacks, may reach it. The light atom with the largest share is N (52%), which is nearest to O at 1.51 Å and Zr at 2.10 Å.", "r²SCAN": 830.0, "HSE06": 895.0, "PBEsol": 841.0, "RPBE": 809.0}], "agreement": {"margin": 10.0, "all methods": {"on_each_member's_sign": {"agree": 2, "disagree": 0}, "on_each_pair's_order": {"agree": 1, "disagree": 0}}, "HSE06 against r²SCAN": {"on_each_member's_sign": {"agree": 2, "disagree": 0}, "on_each_pair's_order": {"agree": 1, "disagree": 0}, "mean_difference": 62.0, "mean_absolute_difference_as_percent_of_the_mean_size": 7.6, "mean_absolute_difference_in_changes_between_members_as_percent_of_their_mean_size": 19.4}, "PBEsol against r²SCAN": {"on_each_member's_sign": {"agree": 2, "disagree": 0}, "on_each_pair's_order": {"agree": 1, "disagree": 0}, "mean_difference": 8.5, "mean_absolute_difference_as_percent_of_the_mean_size": 1.0, "mean_absolute_difference_in_changes_between_members_as_percent_of_their_mean_size": 16.1}, "RPBE against r²SCAN": {"on_each_member's_sign": {"agree": 2, "disagree": 0}, "on_each_pair's_order": {"agree": 1, "disagree": 0}, "mean_difference": -24.0, "mean_absolute_difference_as_percent_of_the_mean_size": 2.9, "mean_absolute_difference_in_changes_between_members_as_percent_of_their_mean_size": 19.4}}}]}